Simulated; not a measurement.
{"material": "P2₁2₁2₁ Ag₂SiO₃(010) on Fmmm Cs₂P₃(001)", "family": "junctions of semiconductors and insulators", "design": {"substrate": "Cs2P3", "film": "Ag2SiO3", "fit": 1}, "method": "One abrupt interface between two stoichiometric slabs in vacuum, at 0 K, with the film strained to the substrate. Indices are on the axes of each space group's standard setting. Each crystal was relaxed beforehand in r²SCAN+rVV10 in VASP. The learned potential PET-MAD ranked its faces and endings, and with D3 chose the arrangement, and but for magnetic metals and some other magnets set the film's thinning and inner displacements and each slab's far face, which DFT holds as they are. r²SCAN+rVV10 in our DFT code (PAW, 480 eV, dipole correction) relaxed up to 6 Å on each side of the interface, and the same atoms of each slab alone, for up to three pairs of endings. The values are those of the pair with the highest work of separation less the cost of its two cuts, which is the potential's less what the bare slabs gain in DFT. Band edges are those of the unstrained bulk crystals in HSE06, plus any spin–orbit shift from r²SCAN in VASP, lined up by the atoms' potentials in each slab's middle, and followed to the interface along any field there.", "check_against_measurements": {"summary": "The valence offsets were compared with published measurements on 103 pairs, whatever face was measured, and the conduction offsets on 40, many of them derived from measured gaps. They were 0.91 and 0.93 eV off (root mean square). Half of the valence offsets were within 0.38 eV, but 19 missed by over 1 eV, and the worst by 3.9 eV. Sorted afterwards, those with a face that is said to be made neutral by a partly filled plane, or with a warning of a field, did no better than predicting no change, and those with a gap of over 6 eV were about 1.2 eV off. The work and the dipole are unchecked. About a fifth of the library was added after this comparison: most of its magnets, ordered alloys and semimetals, every crystal of over 24 atoms, and those with Pr, Nd or a noble gas.", "properties": {"valence offset": {"bar": "missed, with a mean error in a change of 0.92 eV, against a bar of 0.35 and 1.76 for predicting no change", "least_change_taken_as_resolved": "0.95 eV"}, "conduction offset": {"bar": "missed, with a mean error in a change of 0.70 eV, against a bar of 0.35 and 1.42 for predicting no change", "least_change_taken_as_resolved": "0.95 eV"}}}, "known_limit": "Our DFT code often warns that a k-mesh, which is shifted off Γ, lacks the crystal's symmetry. For 107 bulk crystals with that warning, the HSE06 gaps were within 0.1 eV of VASP's. Its effect on the slabs is untested.", "warnings": ["Nothing tests how far the two crystals would react in time, or whether this interface could be grown. Other faces, endings or oxygen contents can give very different values."], "caution": "Some of these results are doubtful; see the notes after them.", "substrate": {"formula": "Cs2P3", "space_group": "Fmmm", "lattice_lengths_A": [9.42, 9.976, 14.971], "face": "(001)", "cells_in_the_ending": 1, "outer_planes_before_relaxing": "Cs, P at 1.6 Å, P₂ at 2.7 Å (the cut goes through a plane of Cs₂, and leaves it partly filled, with Cs)", "on_the_relaxed_bare_face": "each element's outermost atom lies at a depth of 0.0 Å for Cs and 1.2 Å for P", "hse06_gap_eV": 1.39, "r2scan_rvv10_gap_without_spin_orbit_coupling_eV": 1.02, "spin_orbit_coupling_included": true, "bare_ionisation_energy_eV": 1.56, "bare_electron_affinity_eV": 0.17}, "film": {"formula": "Ag2SiO3", "space_group": "P2_12_12_1", "lattice_lengths_A": [4.551, 6.998, 9.953], "face": "(010)", "cells_in_the_ending": 1, "outer_planes_before_relaxing": "AgO, AgSiO at 1.7 Å, O at 2.0 Å, O₂ at 3.0 Å (the cut goes through a plane of Ag₂O, and leaves it partly filled, with AgO)", "on_the_relaxed_bare_face": "each element's outermost atom lies at a depth of 0.0 Å for Ag, 0.1 Å for O and 1.5 Å for Si", "note": "The lattice lengths are the unstrained crystal's, and the bare levels the strained film's.", "hse06_gap_eV": 2.02, "r2scan_rvv10_gap_without_spin_orbit_coupling_eV": 0.99, "spin_orbit_coupling_included": true, "bare_ionisation_energy_eV": 7.38, "bare_electron_affinity_eV": 5.36}, "fit": "2 cells of Ag₂SiO₃(010) on 2 of Cs₂P₃(001), with [100] along [100], in 94.0 Å² and 228 atoms; the film is strained by +3.5% and +0.2% in the plane and −2.9% along its normal", "values": {"valence_offset_eV": -1.79, "conduction_offset_eV": -1.15, "work_of_separation_J_per_m2": 0.92, "shortest_distance_across_A": 2.4, "interface_dipole_eV": 4.04, "alignment": "staggered (type II), with the lower conduction edge in Ag₂SiO₃ and the higher valence edge in Cs₂P₃"}, "standard_errors": {"valence_offset_eV": 0.2, "conduction_offset_eV": 0.2, "interface_dipole_eV": 0.2}, "definitions": {"valence_offset_eV": "The film's valence edge less the substrate's.", "conduction_offset_eV": "The film's conduction edge less the substrate's.", "work_of_separation_J_per_m2": "The energy to part the interface into two relaxed slabs, with the film still strained.", "shortest_distance_across_A": "The shortest distance between an atom of the substrate and one of the film.", "interface_dipole_eV": "How far joining raises the film's levels against the substrate's, from where a common vacuum level puts them.", "standard_errors": "Rough allowances for tied endings, a field in a slab, charge in r²SCAN's bands or a semimetal's gap on the k-mesh. They aren't statistical, and leave out the method's own error."}, "search": ["the learned potential PET-MAD, with D3's dispersion, relaxed 32 placings, and has a work of separation of 1.08 J/m² for this one", "Cs₂P₃ ends, before relaxing and in one cell of its face, in Cs, P at 1.6 Å, P₂ at 2.7 Å (the cut goes through a plane of Cs₂, and leaves it partly filled, with Cs)", "Ag₂SiO₃ ends, before relaxing and in one cell of its face, in AgO, AgSiO at 1.7 Å, O at 2.0 Å, O₂ at 3.0 Å (the cut goes through a plane of Ag₂O, and leaves it partly filled, with AgO)", "Ag₂SiO₃ is chiral, and the search may have laid it in either hand"], "other_endings": [], "bonding": "shortest distance across 2.40 Å (Ag–P, the film's atom first); contacts within 1.17 times their covalent radii and 0.7 Å of both atoms' shortest: Ag–P 4.3 per nm² at 2.40–2.73 Å, O–Cs 8.5 per nm² at 2.84–3.48 Å, Ag–Cs 2.1 per nm² at 3.19–3.37 Å, Si–Cs 2.1 per nm² at 3.46–3.57 Å", "structure": {"cell_A": [[-6.468, 6.849, 0.0], [-7.253, -6.849, 0.0], [0.0, 0.0, 60.48]], "symbols": "Cs P P P Cs Cs P P P Cs Cs P P P Cs Cs P P P Cs Cs P P P Cs Cs P P P Cs Cs P P P Cs Cs P P P Cs Cs P P P Cs Cs P P P Cs Cs P P P Cs Cs P P P Cs Ag O Ag Si O O O O Si Ag Ag O O Ag Ag Si O O O O Si Ag Ag O O Ag Ag Si O O O O Si Ag Ag O O Ag Ag Si O O O O Si Ag Ag O O Ag Ag Si O O O O Si Ag Ag O O Ag Ag Si O O O O Si Ag Ag O O Ag Ag Si O O O O Si Ag O Ag Ag O Ag Si O O O O Si Ag Ag O O Ag Ag Si O O O O Si Ag Ag O O Ag Ag Si O O O O Si Ag Ag O O Ag Ag Si O O O O Si Ag Ag O O Ag Ag Si O O O O Si Ag Ag O O Ag Ag Si O O O O Si Ag Ag O O Ag Ag Si O O O O Si Ag O Ag", "substrate_atoms": 60, "positions_from_the_learned_potential_A": [[-6.66, 3.43, 6.93], [-10.49, -3.42, 8.32], [-4.51, 4.76, 9.4], [-9.22, -4.76, 9.39], [-8.43, -1.41, 10.48], [-5.29, 1.41, 10.48], [-9.2, -4.75, 11.54], [-4.53, 4.75, 11.54], [-10.49, -3.42, 12.63], [-3.43, 0.0, 14.21], [-6.66, 3.42, 14.21], [-6.86, 0.0, 15.8], [-8.52, -5.5, 16.88], [-12.45, -1.35, 16.88], [-4.77, 1.97, 17.96], [-8.95, -1.97, 17.96], [-12.45, -1.35, 19.03], [-8.52, -5.5, 19.03], [-13.72, 0.0, 20.11], [-7.06, -3.42, 21.7], [-10.29, 0.0, 21.7], [-10.49, -3.42, 23.28], [-11.67, -2.05, 24.38], [-9.15, -4.74, 24.26], [-8.34, -1.52, 25.73], [-5.47, 1.39, 25.18], [-2.08, 1.91, 26.35], [-4.6, 4.55, 26.49], [-3.41, 3.09, 27.45], [-0.97, -0.02, 29.01], [-7.06, -3.42, 6.93], [-3.63, -3.42, 8.32], [-4.9, -2.09, 9.4], [-8.82, 2.09, 9.39], [-1.57, -1.41, 10.48], [-12.16, 1.41, 10.48], [-8.8, 2.1, 11.54], [-4.92, -2.1, 11.54], [-3.63, -3.42, 12.63], [-10.29, 0.0, 14.21], [-7.06, -3.42, 14.21], [-7.25, -6.85, 15.8], [-8.13, 1.35, 16.88], [-5.59, -1.35, 16.88], [-5.16, -4.88, 17.96], [-2.09, -1.97, 17.96], [-5.59, -1.35, 19.03], [-8.13, 1.35, 19.03], [-6.86, 0.0, 20.11], [-6.66, 3.42, 21.7], [-3.43, 0.0, 21.7], [-10.09, 3.42, 23.28], [-4.88, -2.06, 24.38], [-8.86, 2.14, 24.52], [-7.8, 5.53, 25.02], [-12.13, 1.48, 25.82], [-8.76, 2.36, 26.69], [-4.68, -1.71, 26.49], [-3.02, -2.64, 27.57], [-6.11, 2.81, 29.39], [-13.43, 0.22, 53.18], [-11.45, -0.33, 53.55], [-6.64, 4.69, 51.84], [-7.73, -4.14, 52.08], [-8.36, -5.67, 51.77], [-6.11, -4.26, 51.87], [-11.55, 0.31, 50.91], [-10.14, 2.52, 50.69], [-5.19, -4.9, 50.66], [-3.49, -2.24, 50.54], [-0.56, -0.05, 50.11], [-3.51, -0.16, 50.12], [-5.9, -4.65, 49.23], [-5.9, -2.04, 49.02], [-8.01, -4.54, 48.73], [-6.91, 3.98, 48.68], [-6.25, 5.46, 48.6], [-8.51, 4.11, 48.32], [-2.96, -0.36, 47.51], [-4.48, -2.5, 47.24], [-2.94, -1.98, 47.17], [-11.22, 2.16, 47.11], [-0.21, 0.11, 46.88], [-11.29, 0.04, 46.72], [-8.74, 4.62, 45.74], [-8.84, 1.96, 45.57], [-6.63, 4.58, 45.35], [-7.84, -4.05, 45.28], [-8.46, -5.55, 45.2], [-6.22, -4.16, 44.95], [-11.78, 0.31, 44.12], [-10.25, 2.45, 43.85], [-5.33, -4.92, 43.78], [-3.52, -2.21, 43.71], [-0.8, -0.15, 43.49], [-3.44, -0.09, 43.32], [-5.99, -4.67, 42.34], [-5.89, -2.01, 42.17], [-8.1, -4.63, 41.95], [-6.9, 4.0, 41.88], [-6.28, 5.5, 41.8], [-8.52, 4.11, 41.55], [-2.96, -0.36, 40.72], [-4.48, -2.5, 40.45], [-2.94, -1.98, 40.38], [-11.22, 2.16, 40.31], [-0.21, 0.11, 40.08], [-11.29, 0.04, 39.93], [-8.74, 4.62, 38.94], [-8.84, 1.96, 38.77], [-6.63, 4.58, 38.55], [-7.84, -4.05, 38.49], [-8.46, -5.55, 38.41], [-6.22, -4.16, 38.15], [-11.78, 0.31, 37.32], [-10.25, 2.45, 37.06], [-5.33, -4.92, 36.98], [-3.52, -2.21, 36.92], [-0.8, -0.15, 36.69], [-3.44, -0.09, 36.53], [-5.99, -4.67, 35.55], [-5.89, -2.01, 35.38], [-8.1, -4.63, 35.15], [-6.9, 4.0, 35.09], [-6.28, 5.5, 35.01], [-8.48, 4.08, 34.65], [-3.01, -0.42, 33.93], [-4.45, -2.68, 33.72], [-2.98, -2.02, 33.54], [-11.4, 1.76, 33.6], [-0.29, 0.09, 33.41], [-10.99, -0.27, 32.88], [-2.38, -2.19, 32.04], [-8.99, 1.42, 32.02], [-6.7, 4.6, 31.93], [-7.91, -4.41, 31.52], [-1.34, 0.98, 31.68], [-6.3, -4.71, 31.19], [-11.83, -0.19, 30.32], [-10.21, 1.89, 30.33], [-11.74, 1.44, 30.07], [-3.28, -2.67, 30.01], [-5.84, -5.08, 28.61], [-5.74, -2.83, 28.37], [-10.2, -3.2, 53.18], [-8.22, -3.75, 53.55], [-3.41, 1.26, 51.84], [-10.97, -0.72, 52.08], [-11.59, -2.24, 51.77], [-9.35, -0.83, 51.87], [-8.32, -3.12, 50.91], [-6.91, -0.9, 50.69], [-8.42, -1.47, 50.66], [-6.73, 1.19, 50.54], [-3.79, 3.37, 50.11], [-6.74, 3.27, 50.12], [-9.14, -1.23, 49.23], [-9.13, 1.39, 49.02], [-11.25, -1.11, 48.73], [-3.68, 0.55, 48.68], [-3.02, 2.04, 48.6], [-5.28, 0.69, 48.32], [-6.19, 3.07, 47.51], [-7.72, 0.93, 47.24], [-6.17, 1.45, 47.17], [-7.98, -1.26, 47.11], [-3.44, 3.53, 46.88], [-8.06, -3.38, 46.72], [-5.51, 1.2, 45.74], [-5.61, -1.46, 45.57], [-3.4, 1.16, 45.35], [-11.07, -0.62, 45.28], [-11.7, -2.12, 45.2], [-9.45, -0.74, 44.95], [-8.54, -3.11, 44.12], [-7.02, -0.97, 43.85], [-8.56, -1.49, 43.78], [-6.75, 1.22, 43.71], [-4.04, 3.27, 43.49], [-6.67, 3.33, 43.32], [-9.23, -1.24, 42.34], [-9.13, 1.41, 42.17], [-11.33, -1.21, 41.95], [-3.66, 0.57, 41.88], [-3.04, 2.08, 41.8], [-5.28, 0.69, 41.55], [-6.19, 3.07, 40.72], [-7.72, 0.93, 40.45], [-6.17, 1.45, 40.38], [-7.98, -1.26, 40.31], [-3.44, 3.53, 40.08], [-8.06, -3.38, 39.93], [-5.51, 1.2, 38.94], [-5.61, -1.46, 38.77], [-3.4, 1.16, 38.55], [-11.07, -0.62, 38.49], [-11.7, -2.12, 38.41], [-9.45, -0.74, 38.15], [-8.54, -3.11, 37.32], [-7.02, -0.97, 37.06], [-8.56, -1.49, 36.98], [-6.75, 1.22, 36.92], [-4.04, 3.27, 36.69], [-6.67, 3.33, 36.53], [-9.23, -1.24, 35.55], [-9.13, 1.41, 35.38], [-11.33, -1.21, 35.15], [-3.66, 0.57, 35.09], [-3.04, 2.08, 35.01], [-5.26, 0.68, 34.67], [-6.15, 3.08, 33.95], [-7.67, 0.89, 33.64], [-6.17, 1.49, 33.58], [-8.05, -1.39, 33.46], [-3.41, 3.53, 33.32], [-7.98, -3.51, 32.85], [-5.54, 1.46, 32.08], [-5.67, -2.46, 31.95], [-3.45, 1.09, 31.82], [-11.05, -1.06, 31.48], [-4.58, 4.37, 31.57], [-9.46, -1.32, 31.05], [-8.62, -3.7, 30.2], [-6.94, -1.79, 30.09], [-8.56, -2.07, 29.89], [-6.41, -0.07, 31.02], [-9.0, -1.54, 28.46], [-9.33, 0.62, 28.25]], "relaxed_positions_A": [[-6.66, 3.43, 6.93], [-10.49, -3.42, 8.32], [-4.51, 4.76, 9.4], [-9.22, -4.76, 9.39], [-8.43, -1.41, 10.48], [-5.29, 1.41, 10.48], [-9.2, -4.75, 11.54], [-4.53, 4.75, 11.54], [-10.49, -3.42, 12.63], [-3.43, 0.0, 14.21], [-6.66, 3.42, 14.21], [-6.86, 0.0, 15.8], [-8.52, -5.5, 16.88], [-12.45, -1.35, 16.88], [-4.77, 1.97, 17.96], [-8.95, -1.97, 17.96], [-12.45, -1.35, 19.03], [-8.52, -5.5, 19.03], [-13.72, 0.0, 20.11], [-7.06, -3.42, 21.7], [-10.29, 0.0, 21.7], [-10.49, -3.42, 23.28], [-11.66, -2.01, 24.38], [-9.1, -4.75, 24.25], [-8.38, -1.6, 25.71], [-5.44, 1.47, 25.14], [-2.14, 1.82, 26.35], [-4.6, 4.59, 26.51], [-3.38, 3.11, 27.45], [-0.92, -0.03, 28.96], [-7.06, -3.42, 6.93], [-3.63, -3.42, 8.32], [-4.9, -2.09, 9.4], [-8.82, 2.09, 9.39], [-1.57, -1.41, 10.48], [-12.16, 1.41, 10.48], [-8.8, 2.1, 11.54], [-4.92, -2.1, 11.54], [-3.63, -3.42, 12.63], [-10.29, 0.0, 14.21], [-7.06, -3.42, 14.21], [-7.25, -6.85, 15.8], [-8.13, 1.35, 16.88], [-5.59, -1.35, 16.88], [-5.16, -4.88, 17.96], [-2.09, -1.97, 17.96], [-5.59, -1.35, 19.03], [-8.13, 1.35, 19.03], [-6.86, 0.0, 20.11], [-6.66, 3.42, 21.7], [-3.43, 0.0, 21.7], [-10.09, 3.42, 23.28], [-4.82, -1.99, 24.35], [-8.87, 2.14, 24.53], [-7.8, 5.52, 25.03], [-12.14, 1.52, 25.81], [-8.71, 2.44, 26.7], [-4.67, -1.62, 26.47], [-3.08, -2.61, 27.59], [-6.12, 2.84, 29.28], [-13.4, 0.2, 53.15], [-11.42, -0.35, 53.52], [-6.61, 4.66, 51.81], [-7.7, -4.17, 52.06], [-8.32, -5.69, 51.75], [-6.08, -4.28, 51.84], [-11.52, 0.28, 50.89], [-10.11, 2.5, 50.66], [-5.15, -4.92, 50.64], [-3.46, -2.26, 50.52], [-0.53, -0.08, 50.09], [-3.47, -0.18, 50.1], [-5.87, -4.68, 49.21], [-5.86, -2.06, 49.0], [-7.98, -4.56, 48.71], [-6.88, 3.95, 48.66], [-6.22, 5.44, 48.58], [-8.48, 4.09, 48.3], [-2.92, -0.38, 47.49], [-4.45, -2.52, 47.22], [-2.91, -2.0, 47.15], [-11.18, 2.14, 47.09], [-0.17, 0.08, 46.86], [-11.26, 0.02, 46.7], [-8.71, 4.6, 45.71], [-8.81, 1.94, 45.54], [-6.6, 4.56, 45.32], [-7.8, -4.07, 45.26], [-8.43, -5.57, 45.18], [-6.19, -4.19, 44.92], [-11.74, 0.28, 44.09], [-10.22, 2.43, 43.83], [-5.29, -4.94, 43.75], [-3.48, -2.23, 43.69], [-0.77, -0.18, 43.46], [-3.4, -0.12, 43.3], [-5.96, -4.69, 42.32], [-5.86, -2.04, 42.15], [-8.07, -4.66, 41.93], [-6.87, 3.97, 41.86], [-6.24, 5.48, 41.78], [-8.48, 4.08, 41.52], [-2.92, -0.38, 40.69], [-4.45, -2.52, 40.43], [-2.91, -2.0, 40.36], [-11.18, 2.14, 40.29], [-0.17, 0.08, 40.06], [-11.26, 0.02, 39.91], [-8.71, 4.6, 38.92], [-8.81, 1.94, 38.75], [-6.6, 4.56, 38.53], [-7.8, -4.07, 38.47], [-8.43, -5.57, 38.39], [-6.19, -4.19, 38.13], [-11.74, 0.28, 37.3], [-10.22, 2.43, 37.04], [-5.29, -4.94, 36.96], [-3.48, -2.23, 36.89], [-0.77, -0.18, 36.67], [-3.4, -0.12, 36.51], [-5.96, -4.69, 35.52], [-5.86, -2.04, 35.35], [-8.07, -4.66, 35.13], [-6.87, 3.97, 35.07], [-6.24, 5.48, 34.99], [-8.46, 4.06, 34.65], [-2.98, -0.44, 33.91], [-4.43, -2.7, 33.71], [-2.95, -2.05, 33.53], [-11.3, 1.82, 33.55], [-0.22, 0.07, 33.37], [-11.04, -0.25, 32.92], [-2.35, -2.23, 32.04], [-8.95, 1.4, 32.0], [-6.68, 4.55, 31.92], [-7.91, -4.42, 31.52], [-1.32, 0.95, 31.66], [-6.29, -4.69, 31.21], [-11.8, -0.17, 30.35], [-10.21, 1.93, 30.39], [-11.73, 1.45, 30.09], [-3.28, -2.64, 30.03], [-5.83, -5.08, 28.64], [-5.68, -2.82, 28.39], [-10.16, -3.23, 53.15], [-8.19, -3.78, 53.52], [-3.38, 1.24, 51.81], [-10.93, -0.74, 52.06], [-11.56, -2.27, 51.75], [-9.31, -0.86, 51.84], [-8.29, -3.14, 50.89], [-6.88, -0.92, 50.66], [-8.39, -1.5, 50.64], [-6.69, 1.16, 50.52], [-3.76, 3.35, 50.09], [-6.71, 3.24, 50.1], [-9.11, -1.25, 49.21], [-9.1, 1.36, 49.0], [-11.21, -1.14, 48.71], [-3.64, 0.53, 48.66], [-2.99, 2.01, 48.58], [-5.24, 0.66, 48.3], [-6.16, 3.04, 47.49], [-7.68, 0.9, 47.22], [-6.14, 1.42, 47.15], [-7.95, -1.29, 47.09], [-3.41, 3.51, 46.86], [-8.03, -3.41, 46.7], [-5.47, 1.17, 45.71], [-5.57, -1.49, 45.54], [-3.37, 1.13, 45.32], [-11.04, -0.65, 45.26], [-11.66, -2.15, 45.18], [-9.42, -0.77, 44.92], [-8.51, -3.14, 44.09], [-6.98, -1.0, 43.83], [-8.53, -1.52, 43.75], [-6.72, 1.19, 43.69], [-4.0, 3.24, 43.46], [-6.64, 3.31, 43.3], [-9.19, -1.27, 42.32], [-9.09, 1.38, 42.15], [-11.3, -1.23, 41.93], [-3.63, 0.55, 41.86], [-3.01, 2.05, 41.78], [-5.25, 0.66, 41.52], [-6.16, 3.04, 40.69], [-7.68, 0.9, 40.43], [-6.14, 1.42, 40.36], [-7.95, -1.29, 40.29], [-3.41, 3.51, 40.06], [-8.03, -3.41, 39.91], [-5.47, 1.17, 38.92], [-5.57, -1.49, 38.75], [-3.37, 1.13, 38.53], [-11.04, -0.65, 38.47], [-11.66, -2.15, 38.39], [-9.42, -0.77, 38.13], [-8.51, -3.14, 37.3], [-6.98, -1.0, 37.04], [-8.53, -1.52, 36.96], [-6.72, 1.19, 36.89], [-4.0, 3.24, 36.67], [-6.64, 3.31, 36.51], [-9.19, -1.27, 35.52], [-9.09, 1.38, 35.35], [-11.3, -1.23, 35.13], [-3.63, 0.55, 35.07], [-3.01, 2.05, 34.99], [-5.23, 0.65, 34.65], [-6.14, 3.05, 33.93], [-7.64, 0.84, 33.62], [-6.14, 1.46, 33.56], [-7.99, -1.43, 33.44], [-3.37, 3.48, 33.28], [-8.01, -3.55, 32.88], [-5.51, 1.45, 32.06], [-5.63, -2.46, 31.93], [-3.43, 1.04, 31.79], [-11.05, -1.05, 31.52], [-4.57, 4.38, 31.6], [-9.46, -1.32, 31.12], [-8.64, -3.68, 30.23], [-6.94, -1.8, 30.13], [-8.57, -2.05, 29.92], [-6.36, -0.06, 30.98], [-9.0, -1.47, 28.52], [-9.31, 0.64, 28.15]], "largest_force_eV_per_A": 0.034}, "notes_on_the_results": {"warnings": ["Cs₂P₃'s bare levels, and so the dipole, are those of its partly filled plane, and may be far from a real surface's. So may the line-up, where the crystals hardly bond.", "The slab of Ag₂SiO₃ carries a field, by which its levels are put 0.14 eV lower at the interface than in its middle. The values are less sure for that.", "Ag₂SiO₃'s bare levels, and so the dipole, are those of its partly filled plane, and may be far from a real surface's. So may the line-up, where the crystals hardly bond.", "In r²SCAN's narrower gaps the two crystals' bands overlap, so charge that passes between them may make the offsets too small.", "The joined cell has rearranged, moving an atom of Cs in Cs₂P₃ by 3.6 Å and an atom of Ag in Ag₂SiO₃ by 1.6 Å, and another search could end elsewhere.", "Alone, the slab of Ag₂SiO₃ has rearranged, moving an atom of Ag by 2.0 Å. Its bare levels are that slab's, and the work is measured against it."]}, "run_times": ["structure search with the learned potential PET-MAD and D3 (228 atoms): 1,146 s on 16 vCPUs (AMD EPYC).", "r²SCAN+rVV10 potentials and edges of a bulk crystal in our DFT code, 2 runs (10 to 24 atoms): 7 to 16 s each on 16 vCPUs (AMD EPYC).", "HSE06 band edges of a bulk crystal in our DFT code (10 atoms): 12 s on 16 vCPUs (Intel Xeon).", "HSE06 band edges of a bulk crystal in our DFT code (24 atoms): 9 s on 60 vCPUs (AMD EPYC).", "r²SCAN+rVV10 relaxation of a slab in our DFT code, 3 runs (60 to 228 atoms): 41 to 535 s each on 16 vCPUs (AMD EPYC).", "r²SCAN+rVV10 single point of a slab in our DFT code, 3 runs (60 to 228 atoms): 26 to 209 s each on 16 vCPUs (AMD EPYC, Intel Xeon)."]}